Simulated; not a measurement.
{"material": "P-4m2 AlInP₂(112) [zincblende (110)] on P-4m2 HgCdTe₂(100) [zincblende (110)]", "family": "junctions of semiconductors and insulators", "design": {"substrate": "HgCdTe2", "film": "AlInP2", "fit": 1}, "method": "One abrupt interface between two stoichiometric slabs in vacuum, at 0 K, with the film strained to the substrate. Indices are on the axes of each space group's standard setting. Each crystal was relaxed beforehand in r²SCAN+rVV10 in VASP. The learned potential PET-MAD ranked its faces and endings, and with D3 chose the arrangement, and but for magnetic metals and some other magnets set the film's thinning and inner displacements and each slab's far face, which DFT holds as they are. r²SCAN+rVV10 in our DFT code (PAW, 480 eV, dipole correction) relaxed up to 6 Å on each side of the interface, and the same atoms of each slab alone, for up to three pairs of endings. The values are those of the pair with the highest work of separation less the cost of its two cuts, which is the potential's less what the bare slabs gain in DFT. Band edges are those of the unstrained bulk crystals in HSE06, plus any spin–orbit shift from r²SCAN in VASP, lined up by the atoms' potentials in each slab's middle, and followed to the interface along any field there.", "check_against_measurements": {"summary": "The valence offsets were compared with published measurements on 103 pairs, whatever face was measured, and the conduction offsets on 40, many of them derived from measured gaps. They were 0.91 and 0.93 eV off (root mean square). Half of the valence offsets were within 0.38 eV, but 19 missed by over 1 eV, and the worst by 3.9 eV. Sorted afterwards, those with a face that is said to be made neutral by a partly filled plane, or with a warning of a field, did no better than predicting no change, and those with a gap of over 6 eV were about 1.2 eV off. The work and the dipole are unchecked. About a fifth of the library was added after this comparison: most of its magnets, ordered alloys and semimetals, every crystal of over 24 atoms, and those with Pr, Nd or a noble gas.", "properties": {"valence offset": {"bar": "missed, with a mean error in a change of 0.92 eV, against a bar of 0.35 and 1.76 for predicting no change", "least_change_taken_as_resolved": "0.95 eV"}, "conduction offset": {"bar": "missed, with a mean error in a change of 0.70 eV, against a bar of 0.35 and 1.42 for predicting no change", "least_change_taken_as_resolved": "0.95 eV"}}}, "warnings": ["Spin–orbit coupling may close or invert HgCdTe₂'s gap, which these edges don't allow for, so they may be out by a few tenths of an eV.", "Under this face, HgCdTe₂'s ordered cell has planes with unlike shares of Hg and Cd, where a random alloy's are alike. So its bare levels and the values belong to this ordering and ending, and needn't be the alloy's.", "HgCdTe₂ is a small ordered cell, which stands for a crystal whose mixed atoms are usually disordered. Its gap and band edges may differ from a random one's by a few tenths of an eV.", "AlInP₂ is a small ordered cell, which stands for a crystal whose mixed atoms are usually disordered. Its gap and band edges may differ from a random one's by a few tenths of an eV.", "Nothing tests how far the two crystals would react in time, or whether this interface could be grown. Other faces, endings or oxygen contents can give very different values."], "caution": "Some of these results are doubtful; see the notes after them.", "substrate": {"formula": "HgCdTe2", "space_group": "P-4m2", "lattice_lengths_A": [4.609, 4.609, 6.555], "face": "(100)", "cells_in_the_ending": 1, "outer_planes_before_relaxing": "HgTe, CdTe at 2.3 Å", "on_the_relaxed_bare_face": "each element's outermost atom lies at a depth of 0.0 Å for Te, 0.8 Å for Hg and 2.4 Å for Cd", "hse06_gap_eV": 0.43, "r2scan_rvv10_gap_without_spin_orbit_coupling_eV": 0.29, "spin_orbit_coupling_included": true, "bare_ionisation_energy_eV": 5.21, "bare_electron_affinity_eV": 4.77}, "film": {"formula": "AlInP2", "space_group": "P-4m2", "lattice_lengths_A": [4.0, 4.0, 5.688], "face": "(112)", "cells_in_the_ending": 1, "outer_planes_before_relaxing": "AlInP₂, AlInP₂ at 2.1 Å", "on_the_relaxed_bare_face": "each element's outermost atom lies at a depth of 0.0 Å for P, 0.7 Å for In and 0.8 Å for Al", "note": "The lattice lengths are the unstrained crystal's, and the bare levels the strained film's.", "hse06_gap_eV": 2.19, "r2scan_rvv10_gap_without_spin_orbit_coupling_eV": 1.84, "spin_orbit_coupling_included": true, "bare_ionisation_energy_eV": 5.84, "bare_electron_affinity_eV": 3.65}, "fit": "2 cells of AlInP₂(112) on 3 of HgCdTe₂(100), with [11-1] along [011], in 90.6 Å² and 132 atoms; the film is strained by +0.2% and −0.3% in the plane and +0.1% along its normal", "values": {"valence_offset_eV": -0.39, "conduction_offset_eV": 1.36, "work_of_separation_J_per_m2": 0.6, "shortest_distance_across_A": 2.48, "interface_dipole_eV": 0.23, "alignment": "straddling (type I), with the lower conduction edge in HgCdTe₂ and the higher valence edge in HgCdTe₂"}, "standard_errors": {}, "definitions": {"valence_offset_eV": "The film's valence edge less the substrate's.", "conduction_offset_eV": "The film's conduction edge less the substrate's.", "work_of_separation_J_per_m2": "The energy to part the interface into two relaxed slabs, with the film still strained.", "shortest_distance_across_A": "The shortest distance between an atom of the substrate and one of the film.", "interface_dipole_eV": "How far joining raises the film's levels against the substrate's, from where a common vacuum level puts them."}, "search": ["the learned potential PET-MAD, with D3's dispersion, relaxed 32 placings of 2 pairs of endings, and has a work of separation of 0.60 J/m² for this one", "HgCdTe₂ ends, before relaxing and in one cell of its face, in HgTe, CdTe at 2.3 Å", "AlInP₂ ends, before relaxing and in one cell of its face, in AlInP₂, AlInP₂ at 2.1 Å", "HgCdTe₂'s indices are on its ordered cell's axes, and its (100) is the (110) face of its parent zincblende", "AlInP₂'s indices are on its ordered cell's axes, and its (112) is the (110) face of its parent zincblende"], "other_endings": ["in the same DFT with HgCdTe₂ ending in CdTe, HgTe at 2.3 Å, which ranks 0.05 J/m² behind: valence offset −0.42 eV, conduction offset +1.34 eV, dipole +0.32 eV and work of separation 0.55 J/m², with a bare ionisation energy of 5.10 eV for HgCdTe₂ and P–Te nearest across (its joined cell's furthest atom, of Cd, moved 1.29 Å; less sure, for a rearranged joined cell)"], "bonding": "shortest distance across 2.48 Å (P–Hg, the film's atom first); contacts within 1.17 times their covalent radii and 0.7 Å of both atoms' shortest: P–Hg 2.2 per nm² at 2.48–2.54 Å, P–Te 1.1 per nm² at 2.49 Å, Al–Hg 1.1 per nm² at 2.52 Å, Al–Te 1.1 per nm² at 2.69 Å, In–Te 1.1 per nm² at 2.82 Å", "structure": {"cell_A": [[4.609, 6.555, 0.0], [-9.218, 6.555, 0.0], [0.0, 0.0, 53.76]], "symbols": "Cd Te Hg Te Cd Te Hg Te Cd Te Hg Te Cd Te Hg Te Cd Te Hg Te Cd Te Hg Te Cd Te Hg Te Cd Te Hg Te Cd Te Hg Te Cd Te Hg Te Cd Te Hg Te Cd Te Hg Te Cd Te Hg Te Cd Te Hg Te Cd Te Hg Te P In Al P P In Al P P In Al P P In Al P P In Al P P In Al P P In Al P P In Al P P In Al P P In Al P P In Al P P In Al P P In Al P P In Al P P In Al P P In Al P P In Al P P In Al P", "substrate_atoms": 60, "positions_from_the_learned_potential_A": [[-2.3, 9.4, 7.96], [-4.61, 8.07, 7.14], [-4.61, 6.68, 9.56], [-6.91, 4.98, 9.73], [-2.3, 9.83, 11.99], [-4.61, 8.2, 11.99], [-4.61, 6.56, 14.29], [-2.3, 11.46, 14.29], [-2.3, 9.83, 16.59], [-4.61, 8.2, 16.59], [-4.61, 6.56, 18.9], [-2.3, 11.46, 18.9], [-2.3, 9.83, 21.2], [-4.61, 8.2, 21.2], [-4.61, 6.56, 23.51], [-2.3, 11.46, 23.51], [-2.37, 9.76, 25.71], [-4.77, 8.37, 25.76], [-3.92, 7.72, 28.34], [-5.85, 4.81, 27.72], [-6.91, 9.4, 7.96], [0.0, 1.51, 7.14], [0.0, 0.12, 9.56], [2.31, 4.98, 9.73], [2.3, 3.28, 11.99], [-0.0, 1.65, 11.99], [0.0, 0.0, 14.29], [2.3, 4.91, 14.29], [2.3, 3.28, 16.59], [-0.0, 1.65, 16.59], [0.0, 0.0, 18.9], [2.3, 4.91, 18.9], [2.3, 3.28, 21.2], [-0.0, 1.65, 21.2], [0.0, 0.0, 23.51], [2.3, 4.91, 23.51], [2.12, 3.48, 25.88], [0.01, 1.59, 25.9], [-7.6, 6.93, 27.8], [2.36, 5.25, 28.07], [-2.3, 2.85, 7.96], [0.0, 8.07, 7.14], [0.0, 6.68, 9.56], [-2.3, 4.98, 9.73], [-2.3, 3.28, 11.99], [0.0, 8.2, 11.99], [0.0, 6.56, 14.29], [-2.3, 4.91, 14.29], [-2.3, 3.28, 16.59], [0.0, 8.2, 16.59], [0.0, 6.56, 18.9], [-2.3, 4.91, 18.9], [-2.3, 3.28, 21.2], [0.0, 8.2, 21.2], [0.0, 6.56, 23.51], [-2.3, 4.91, 23.51], [-2.58, 3.39, 25.91], [-0.1, 8.09, 25.82], [-0.05, 6.59, 28.21], [-1.48, 4.0, 28.46], [-0.49, 7.63, 46.62], [-0.15, 0.17, 45.93], [-2.46, 6.66, 45.89], [-2.52, 4.41, 46.45], [0.64, 4.39, 44.41], [0.67, 6.93, 44.44], [-1.62, 3.66, 44.39], [-1.59, 1.28, 44.22], [-2.82, 4.4, 42.44], [1.85, 3.66, 42.3], [-0.47, 0.37, 42.31], [-0.39, 7.82, 42.27], [2.93, 7.7, 40.41], [-1.63, 3.67, 40.32], [0.68, 6.95, 40.32], [0.73, 4.56, 40.23], [-0.52, 7.7, 38.41], [-0.47, 0.4, 38.32], [1.84, 3.68, 38.31], [-2.72, 4.57, 38.23], [0.64, 4.44, 36.4], [0.69, 6.97, 36.31], [-1.62, 3.69, 36.31], [-1.56, 1.3, 36.22], [-2.76, 4.38, 34.38], [1.81, 3.71, 34.26], [-0.47, 0.43, 34.31], [-0.42, 7.86, 34.21], [2.92, 7.69, 32.36], [-1.56, 3.66, 32.23], [0.66, 6.98, 32.27], [0.79, 4.62, 32.08], [-0.55, 7.71, 30.37], [4.3, 6.58, 30.58], [2.18, 3.78, 30.29], [-2.94, 4.69, 30.36], [-5.1, 10.91, 46.62], [-4.76, 3.45, 45.93], [2.14, 3.38, 45.89], [-7.12, 7.69, 46.45], [-3.97, 7.67, 44.41], [-3.94, 10.2, 44.44], [-6.23, 6.93, 44.39], [-6.2, 4.56, 44.22], [-7.42, 7.68, 42.44], [-2.76, 6.93, 42.3], [-5.08, 3.65, 42.31], [-4.99, 11.1, 42.27], [-1.68, 10.97, 40.41], [-6.24, 6.95, 40.32], [-3.93, 10.22, 40.32], [-3.88, 7.84, 40.23], [-5.13, 10.98, 38.41], [-5.08, 3.68, 38.32], [-2.77, 6.95, 38.31], [-7.33, 7.85, 38.23], [-3.97, 7.71, 36.4], [-3.92, 10.24, 36.31], [-6.22, 6.96, 36.31], [-6.17, 4.58, 36.22], [-7.43, 7.72, 34.36], [-2.75, 6.9, 34.36], [-5.03, 3.69, 34.31], [-5.05, 11.17, 34.27], [-6.24, 4.47, 32.43], [-6.27, 7.01, 32.2], [-3.86, 10.24, 32.45], [-3.92, 7.87, 32.37], [-4.7, 10.67, 30.37], [-0.69, 10.22, 30.22], [-2.8, 7.07, 30.49], [-7.46, 7.99, 30.13]], "relaxed_positions_A": [[-2.3, 9.4, 7.96], [-4.61, 8.07, 7.14], [-4.61, 6.68, 9.56], [-6.91, 4.98, 9.73], [-2.3, 9.83, 11.99], [-4.61, 8.2, 11.99], [-4.61, 6.56, 14.29], [-2.3, 11.46, 14.29], [-2.3, 9.83, 16.59], [-4.61, 8.2, 16.59], [-4.61, 6.56, 18.9], [-2.3, 11.46, 18.9], [-2.3, 9.83, 21.2], [-4.61, 8.2, 21.2], [-4.61, 6.56, 23.51], [-2.3, 11.46, 23.51], [-2.42, 9.76, 25.73], [-4.8, 8.36, 25.73], [-3.92, 7.72, 28.33], [-5.84, 4.81, 27.69], [-6.91, 9.4, 7.96], [0.0, 1.51, 7.14], [0.0, 0.12, 9.56], [2.31, 4.98, 9.73], [2.3, 3.28, 11.99], [0.0, 1.65, 11.99], [0.0, 0.0, 14.29], [2.3, 4.91, 14.29], [2.3, 3.28, 16.59], [0.0, 1.65, 16.59], [0.0, 0.0, 18.9], [2.3, 4.91, 18.9], [2.3, 3.28, 21.2], [0.0, 1.65, 21.2], [0.0, 0.0, 23.51], [2.3, 4.91, 23.51], [2.09, 3.47, 25.89], [-0.01, 1.59, 25.89], [-7.56, 6.98, 27.81], [2.38, 5.26, 28.04], [-2.3, 2.85, 7.96], [0.0, 8.07, 7.14], [0.0, 6.68, 9.56], [-2.3, 4.98, 9.73], [-2.3, 3.28, 11.99], [0.0, 8.2, 11.99], [0.0, 6.56, 14.29], [-2.3, 4.91, 14.29], [-2.3, 3.28, 16.59], [0.0, 8.2, 16.59], [0.0, 6.56, 18.9], [-2.3, 4.91, 18.9], [-2.3, 3.28, 21.2], [0.0, 8.2, 21.2], [0.0, 6.56, 23.51], [-2.3, 4.91, 23.51], [-2.61, 3.38, 25.92], [-0.13, 8.09, 25.8], [-0.04, 6.59, 28.2], [-1.5, 3.99, 28.45], [-0.48, 7.62, 46.63], [-0.14, 0.16, 45.94], [-2.46, 6.65, 45.9], [-2.51, 4.4, 46.46], [0.64, 4.39, 44.42], [0.67, 6.92, 44.45], [-1.61, 3.65, 44.41], [-1.58, 1.27, 44.23], [-2.81, 4.39, 42.45], [1.86, 3.65, 42.31], [-0.46, 0.37, 42.32], [-0.38, 7.81, 42.28], [2.94, 7.69, 40.43], [-1.62, 3.66, 40.34], [0.68, 6.94, 40.33], [0.74, 4.56, 40.24], [-0.51, 7.7, 38.42], [-0.47, 0.39, 38.33], [1.84, 3.67, 38.33], [-2.71, 4.56, 38.24], [0.65, 4.43, 36.41], [0.69, 6.96, 36.32], [-1.61, 3.68, 36.32], [-1.55, 1.3, 36.23], [-2.75, 4.37, 34.37], [1.81, 3.7, 34.26], [-0.47, 0.42, 34.32], [-0.41, 7.86, 34.22], [2.93, 7.68, 32.35], [-1.55, 3.66, 32.23], [0.66, 6.98, 32.28], [0.79, 4.61, 32.09], [-0.55, 7.71, 30.36], [4.3, 6.58, 30.54], [2.2, 3.8, 30.29], [-2.93, 4.68, 30.36], [-5.09, 10.9, 46.63], [-4.75, 3.44, 45.94], [2.15, 3.37, 45.9], [-7.12, 7.68, 46.46], [-3.97, 7.66, 44.42], [-3.94, 10.2, 44.45], [-6.22, 6.92, 44.41], [-6.19, 4.55, 44.23], [-7.42, 7.67, 42.45], [-2.75, 6.93, 42.31], [-5.07, 3.64, 42.32], [-4.99, 11.09, 42.28], [-1.67, 10.96, 40.43], [-6.23, 6.94, 40.34], [-3.93, 10.22, 40.33], [-3.87, 7.83, 40.24], [-5.12, 10.97, 38.42], [-5.07, 3.67, 38.33], [-2.77, 6.95, 38.33], [-7.32, 7.84, 38.24], [-3.96, 7.71, 36.41], [-3.92, 10.24, 36.32], [-6.22, 6.96, 36.32], [-6.16, 4.57, 36.23], [-7.43, 7.72, 34.37], [-2.75, 6.89, 34.36], [-5.02, 3.69, 34.32], [-5.04, 11.16, 34.27], [-6.24, 4.46, 32.43], [-6.28, 6.99, 32.2], [-3.87, 10.23, 32.44], [-3.92, 7.86, 32.37], [-4.68, 10.66, 30.34], [-0.69, 10.23, 30.21], [-2.8, 7.06, 30.49], [-7.45, 8.01, 30.13]], "largest_force_eV_per_A": 0.027}, "notes_on_the_results": {"warnings": ["The joined cell has rearranged, moving an atom of Hg in HgCdTe₂ by 1.7 Å, and another search could end elsewhere."]}, "run_times": ["structure search with the learned potential PET-MAD and D3 (132 atoms): 300 s on 16 vCPUs (AMD EPYC).", "r²SCAN+rVV10 potentials and edges of a bulk crystal in our DFT code, 2 runs (4 atoms): 4 to 5 s each on 16 vCPUs (AMD EPYC).", "HSE06 band edges of a bulk crystal in our DFT code, 2 runs (4 atoms): 7 to 8 s each on 16 vCPUs (AMD EPYC).", "r²SCAN+rVV10 relaxation of a slab in our DFT code, 5 runs (60 to 132 atoms): 38 to 241 s each on 16 vCPUs (AMD EPYC, Intel Xeon).", "r²SCAN+rVV10 single point of a slab in our DFT code, 5 runs (60 to 132 atoms): 37 to 257 s each on 16 vCPUs (AMD EPYC, Intel Xeon)."]}